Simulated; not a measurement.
{"formula": "Ba3SrPa2O9", "space_group": "C2", "property": "Bader charges", "method": {"name": "r²SCAN, with Bader's analysis of the density", "program": "our DFT code", "known_error": "In our tests on over 100 crystals, our DFT code's and VASP's mean charges of an element differed by 0.01 e in the median, and by about 0.3 e at most, in perchlorates, where our DFT code's match a calculation with all the electrons."}, "notes": ["A Bader charge is not an oxidation state: in a salt it's usually smaller, and in an alloy it also counts how the atoms share the space.", "Our own script averages the atoms' charges, and gives any maximum of the density on a bond between two like atoms of a non-metal or metalloid to those atoms.", "The values leave out spin–orbit coupling.", "The remaining notes are on the crystal's structure and ground state.", "Few compounds of Pa have been made, so a missing competing phase is likelier than usual.", "Where empty 5f levels set the gap, that in r²SCAN can be far narrower than a hybrid functional's, and we haven't tested it against measurement.", "With spin–orbit coupling a gap in r²SCAN is usually too narrow, so it needn't be nearer the real one than the gap without."], "values": {"mean_charges_e": {"Ba": 1.58, "Sr": 1.59, "Pa": 2.88, "O": -1.34}, "mean_basin_volumes_Å3": {"Ba": 24.9, "Sr": 16.4, "Pa": 15.7, "O": 15.7}}, "structure": {"cell": {"a": 10.737, "b": 6.327, "c": 7.782, "beta": 90.78}, "sites": [["Ba", "2a", 0, 0, 0], ["Ba", "4c", 0.1583, 0.4833, 0.66], ["Sr", "2b", 0, 0.9749, 0.5], ["Pa", "4c", 0.1722, 0.4894, 0.1631], ["O", "2a", 0, 0.5695, 0], ["O", "4c", 0.0689, 0.2618, 0.3052], ["O", "4c", 0.1371, 0.7173, 0.356], ["O", "4c", 0.1576, 0.8947, 0.7241], ["O", "4c", 0.2145, 0.2449, 0.9633]], "relaxed_in": "r²SCAN", "starting_structure": "a guess, made by putting other elements into another crystal's structure, and relaxing or resizing it with learned potentials"}, "ground_state": {"method": "r²SCAN", "program": "our DFT code", "energy_above_hull_meV_per_atom": 0, "magnetic_order": "none"}, "notes_on_the_results": {"notes": ["The remaining notes are on the crystal's structure and ground state.", "The crystal's relaxation began in space group P1 with 15 atoms in the primitive cell, and ended within 0.03 Å of the higher symmetry of space group C2."]}, "run_times": {"this_property": ["Our DFT code, r²SCAN single point with Bader charges (15 atoms, 144 k-points): 56 s on 16 vCPUs (Intel Xeon)."]}}